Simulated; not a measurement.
{"series": "Thermal ALD on W(110) with H2", "what_changes": "the metal's precursor", "about": "These values are gathered from the members' own records, and the series may have further members that aren't given here. A pair of members is compared in the methods that have both. The methods disagree on it if two put it in opposite orders, each by more than any stated margin, and it's otherwise too close to tell if one is within that margin. Signs are counted likewise. A percentage is null where the mean size is within the margin. Agreement between methods doesn't show that they're right.", "quantities": [{"quantity": "the lowest temperature at which the film grows, limited or not, in K", "methods_and_checks": ["Our own mean-field simulations of thermal ALD on one face of the film, every 25 °C from 50 to 650 °C, with rate constants from plane-wave DFT: rev-vdW-DF2's structures and vibrations, and each functional's single points. Doses are 10 Pa of the precursor for 2 s and 100 Pa of each co-reactant for 10 s. optB88-vdW is close kin to rev-vdW-DF2, and RPBE has no dispersion, which can give a molecule a false barrier to landing. The model has only the film's own surface and buries free carbon only where a quantity says so, so it can miss the decomposition that ends a real window. It assumes that by-products never return, so that an uphill cycle can run, that a dose of Si or B limits itself, and that just one layer of a compound film can react in a cycle, and mixes freely. It also assumes that H and a co-reactant's own species don't crowd the precursor's, though in DFT's layers they do. Many windows rest on that, so a note gives rev-vdW-DF2's value with shared crowding where it differs. Each cycle has its own list of steps, whose choice can change a carbon-bearing precursor's growth hundreds of times, and decide whether there is any. A full layer can jam, since a step's products need their whole size in it, which can give a false lack of growth. Growth can be very sensitive to those sizes: making one residue 7% smaller cut one cycle's a hundredfold, and giving fragments that differ only in H their own sizes, in place of one, moved some onsets by over 200 K, in several functionals alike. Growth counts as the film's where it's near its composition, the precursor doesn't go on depositing with its residues, and no one foreign solid stays favoured, with over one atom a nm² of its foreign elements on the face, through all the doses (in unlimited growth, the precursor's) of the last cycle, or of most of the last ones where they swing. One usually is after some dose, so a real film may be impure. Growth doesn't count as self-limited where a longer dose of the precursor, or of a co-reactant with Al or Zn, was found to raise the deposit steeply, to several layers. All four functionals put every checked deposition from a halide, a carbonyl or RuO4 too far uphill, by about half of its enthalpy's mean size, so a lack of growth, or etching, may be false even where they agree. This model missed our pass mark against published processes (70% of each outcome right, and temperatures within 50 K, better than guessing their median and 75% in order). So did an earlier version, whose cases guided its changes. It ran at its own doses, on flat faces, and is fitted to no case, but wasn't built blind to any. Growth counted, self-limited or not, at any temperature that the paper tried, unless one foreign solid stayed favoured. The figures are rev-vdW-DF2's. Its new cases are too few for a pass. Of 6 processes that grew the metal, it grew it in 3, but all of those are just old cases with one more dose. In 6 that grew an oxide or a nitride, it grew no metal, but nothing else either. For 7 precursors, its temperatures of decomposition were a mean 219 K from the published ones (42% of the absolute temperature; +162 K with its sign), or 120 K (23%; +40 K) if their carbon can become graphite, against 85 K for guessing their median. Many of the published ones are only upper bounds, and one is disputed. On the old cases, which are no test of the changes, it grew the metal in 19 of the 24 that did (RPBE in 4, and rev-vdW-DF2 in 2 if every adsorbate crowds every other), and wrongly in 3 of the 11 that didn't. It was off by 78 K (16%; +58 K) in 18 lowest reported temperatures of growth, against 47 K for guessing, and by 267 K (50%; +255 K) in 8 of decomposition, or 126 K (24%; +37 K) with graphite, against 86 K. Temperatures outside 50 to 650 °C count as those ends, and without graphite 9 of the 15 precursors didn't decompose below 650 °C. Most of the processes that grew the metal burn the ligands of Ru, Rh or Ir, and none confirms the model's growth from a chloride, or of a silicide or an aluminide. The model also missed our pass mark on published processes for Co, Cu, Ni, Pt, W and four nitrides, with no silicide or aluminide among them. They were listed beforehand, but the model was then changed after runs on closely related cycles, and a few weren't calculated. In rev-vdW-DF2 it grew the metal in 13 of 15 that did (7 if every adsorbate crowds every other, and 4 in RPBE), though two of those were only a Cu precursor's own decomposition. The count stayed at 13 until more of nitrogen's steps were added, which made it 14, but that came after these results had been seen, so the gain is no test. It grew the metal in just 2 of 12 more that had been set aside as poorer tests. It grew a conducting nitride in 2 of 10 that did, and only from 450 °C. Of 28 that gave an oxide, another nitride or nothing, it wrongly grew the conductor in 11 (4 with that crowding), and nothing in 14. With O₂ or O₃ as the only co-reactant, all 12 processes of Co, Cu, Ni and W really gave oxides, but it gave the metal in 7. It was off by a mean 122 K (23% of the absolute temperature; +89 K with its sign) in 11 lowest reported temperatures of growth, most of all on the nitrides, against 79 K for guessing their median. In 11 temperatures of decomposition, many only bounds and none on Cu or Ni, it was off by 264 K (51%; +264 K), or 135 K (26%; +84 K) with graphite, against 66 K. Those figures count as 650 °C the 2 that didn't grow below that, and the 7 that didn't decompose (1 with graphite)."], "members": [{"member": "W((CH3)3CN)2(N(CH3)2)2", "note": "None up to 923 K in rev-vdW-DF2, r²SCAN+rVV10, optB88-vdW and RPBE. The precursor's carbon has no sink in the model's main runs, so any that stays shuts the face, and limits the growth by assumption. A lack of deposition by the precursor alone, or a window's upper end, is therefore no sign that it's stable. In the other limit, if its carbon can also become graphite with no barrier, which may be too easy, the precursor alone first goes on depositing at 450 °C in rev-vdW-DF2. Only bare C atoms and chains become graphite, so any other fragments can jam the face, and delay that by over 100 K."}, {"member": "W(C6H6)2", "note": "None up to 923 K in rev-vdW-DF2, r²SCAN+rVV10, optB88-vdW and RPBE. The precursor's carbon has no sink in the model's main runs, so any that stays shuts the face, and limits the growth by assumption. A lack of deposition by the precursor alone, or a window's upper end, is therefore no sign that it's stable. In the other limit, if its carbon can also become graphite with no barrier, which may be too easy, the precursor alone first goes on depositing at 200 °C in rev-vdW-DF2. Only bare C atoms and chains become graphite, so any other fragments can jam the face, and delay that by over 100 K. "}, {"member": "W(CH3)6", "note": "None up to 923 K in rev-vdW-DF2, r²SCAN+rVV10, optB88-vdW and RPBE. The precursor's carbon has no sink in the model's main runs, so any that stays shuts the face, and limits the growth by assumption. A lack of deposition by the precursor alone, or a window's upper end, is therefore no sign that it's stable. In the other limit, if its carbon can also become graphite with no barrier, which may be too easy, the precursor alone first goes on depositing at 100 °C in rev-vdW-DF2. Only bare C atoms and chains become graphite, so any other fragments can jam the face, and delay that by over 100 K."}, {"member": "W(CO)6", "note": "None up to 923 K in rev-vdW-DF2, r²SCAN+rVV10, optB88-vdW and RPBE. The precursor's carbon has no sink in the model's main runs, so any that stays shuts the face, and limits the growth by assumption. A lack of deposition by the precursor alone, or a window's upper end, is therefore no sign that it's stable. In the other limit, if its carbon can also become graphite with no barrier, which may be too easy, the precursor alone still stops up to 650 °C in rev-vdW-DF2. Other residues, or fragments that don't reach bare C, can still shut the face, so that is no sign of stability either."}, {"member": "WBr5", "note": "None up to 923 K in optB88-vdW and RPBE. With shared crowding, 723 K. Its outcome depends on steps whose tops weren't found. WBr4 (which is assumed to be as volatile as WCl4) leaves as fast as its vapour pressure in the model allows at 150 °C in rev-vdW-DF2; 200 °C in optB88-vdW. That rate is an upper bound, and the pressure can be several powers of ten off, so any etching, onset or end of growth there is unsure. Growth counts as self-limited at 525 °C in rev-vdW-DF2; 575 to 600 °C in r²SCAN+rVV10, though it's unlimited at a lower temperature. Only thresholds tell the two apart, so it may still rise in step with the dose. Up to 400 °C the film is etched as WBr4 (which is assumed to be as volatile as WCl4) in only some functionals (375 to 400 °C in RPBE), so that may be their error.", "rev-vdW-DF2": 673.0, "r²SCAN+rVV10": 723.0}, {"member": "WCl5", "note": "With shared crowding, 673 K. At 400 °C rev-vdW-DF2 favours solid WCl3 after WCl5, by 0.07 eV an atom. The model keeps such atoms on top, for another dose to remove, so a real film may be less pure, or that solid. Its outcome depends on steps whose tops weren't found. WCl4 leaves as fast as its vapour pressure in the model allows at 125 °C in rev-vdW-DF2; 75 °C in r²SCAN+rVV10; 150 °C in optB88-vdW. That rate is an upper bound, and the pressure can be several powers of ten off, so any etching, onset or end of growth there is unsure.", "rev-vdW-DF2": 648.0, "r²SCAN+rVV10": 698.0, "optB88-vdW": 648.0, "RPBE": 623.0}, {"member": "WCl6", "note": "With shared crowding, 673 K. At 400 °C rev-vdW-DF2 favours solid WCl3 after WCl6, by 0.11 eV an atom. The model keeps such atoms on top, for another dose to remove, so a real film may be less pure, or that solid. Its outcome depends on steps whose tops weren't found. WCl5 leaves as fast as its vapour pressure in the model allows at 50 °C in optB88-vdW. That rate is an upper bound, and the pressure can be several powers of ten off, so any etching, onset or end of growth there is unsure.", "rev-vdW-DF2": 648.0, "r²SCAN+rVV10": 698.0, "optB88-vdW": 648.0, "RPBE": 573.0}, {"member": "WF6", "rev-vdW-DF2": 498.0, "r²SCAN+rVV10": 548.0, "optB88-vdW": 523.0, "RPBE": 473.0}, {"member": "WH2Cp2", "note": "None up to 923 K in rev-vdW-DF2, r²SCAN+rVV10, optB88-vdW and RPBE. The cycles already deposit from 823 K in RPBE (solid WC), and only the favouring of that solid keeps this from counting. How much of it would form wasn't calculated. As the precursor lands, a ligand already lets go of much of its hold on the metal, so its binding includes that, and its first barriers aren't those of the whole molecule. Whether a search finds such a form is partly chance, and can make similar precursors' binding differ by over 2 eV. The precursor's carbon has no sink in the model's main runs, so any that stays shuts the face, and limits the growth by assumption. A lack of deposition by the precursor alone, or a window's upper end, is therefore no sign that it's stable. In the other limit, if its carbon can also become graphite with no barrier, which may be too easy, the precursor alone first goes on depositing at 150 °C in rev-vdW-DF2. Only bare C atoms and chains become graphite, so any other fragments can jam the face, and delay that by over 100 K."}, {"member": "WO2Cl2", "note": "None up to 923 K in rev-vdW-DF2, r²SCAN+rVV10, optB88-vdW and RPBE. In rev-vdW-DF2 WO2Cl2's dose is over 10,000 times its vapour pressure at 50 °C, so it would probably just condense there. The model doesn't let it, so any growth there may be false. Near or below the simulated amounts of O*, DFT's layers rebuild the face or react, so their saturation is unsure, and a real face may go on reacting."}, {"member": "WOCl4", "note": "None up to 923 K in r²SCAN+rVV10. With shared crowding, 648 K. At 375 °C rev-vdW-DF2 favours solid WCl3 after WOCl4, by 0.08 eV an atom. The model keeps such atoms on top, for another dose to remove, so a real film may be less pure, or that solid. Its outcome depends on steps whose tops weren't found. WCl4 leaves as fast as its vapour pressure in the model allows at 75 °C in r²SCAN+rVV10. That rate is an upper bound, and the pressure can be several powers of ten off, so any etching, onset or end of growth there is unsure.", "rev-vdW-DF2": 623.0, "optB88-vdW": 648.0, "RPBE": 623.0}, {"member": "WOF4", "note": "None up to 923 K in rev-vdW-DF2, r²SCAN+rVV10, optB88-vdW and RPBE. WO2F2 leaves as fast as its vapour pressure in the model allows at 200 to 250 °C in r²SCAN+rVV10; 175 to 200 °C in optB88-vdW. That rate is an upper bound, and the pressure can be several powers of ten off, so any etching, onset or end of growth there is unsure. Up to 400 °C the film is etched as WO2F2 in only some functionals (400 °C in RPBE), so that may be their error. Near or below the simulated amounts of O*, DFT's layers rebuild the face or react, so their saturation is unsure, and a real face may go on reacting."}], "agreement": {"margin": 25.0, "all methods but RPBE": {"on_each_member's_sign": {"agree": 5, "disagree": 0}, "on_each_pair's_order": {"agree": 4, "disagree": 0, "too_close_to_tell": 5}}, "all methods": {"on_each_member's_sign": {"agree": 5, "disagree": 0}, "on_each_pair's_order": {"agree": 4, "disagree": 0, "too_close_to_tell": 5}}, "r²SCAN+rVV10 against rev-vdW-DF2": {"on_each_member's_sign": {"agree": 4, "disagree": 0}, "on_each_pair's_order": {"agree": 3, "disagree": 0, "too_close_to_tell": 3}, "mean_difference": 50.0, "mean_absolute_difference_as_percent_of_the_mean_size": 8.1, "mean_absolute_difference_in_changes_between_members_as_percent_of_their_mean_size": 0.0}, "optB88-vdW against rev-vdW-DF2": {"on_each_member's_sign": {"agree": 4, "disagree": 0}, "on_each_pair's_order": {"agree": 3, "disagree": 0, "too_close_to_tell": 3}, "mean_difference": 12.5, "mean_absolute_difference_as_percent_of_the_mean_size": 2.1, "mean_absolute_difference_in_changes_between_members_as_percent_of_their_mean_size": 21.1}, "RPBE against rev-vdW-DF2": {"on_each_member's_sign": {"agree": 4, "disagree": 0}, "on_each_pair's_order": {"agree": 3, "disagree": 0, "too_close_to_tell": 3}, "mean_difference": -31.2, "mean_absolute_difference_as_percent_of_the_mean_size": 5.2, "mean_absolute_difference_in_changes_between_members_as_percent_of_their_mean_size": 47.4}}}, {"quantity": "the lowest temperature at which one dose of the precursor by itself leaves a C atom a nm² in broken ligands, in K", "methods_and_checks": ["Our own mean-field simulations of thermal ALD on one face of the film, every 25 °C from 50 to 650 °C, with rate constants from plane-wave DFT: rev-vdW-DF2's structures and vibrations, and each functional's single points. Doses are 10 Pa of the precursor for 2 s and 100 Pa of each co-reactant for 10 s. optB88-vdW is close kin to rev-vdW-DF2, and RPBE has no dispersion, which can give a molecule a false barrier to landing. The model has only the film's own surface and buries free carbon only where a quantity says so, so it can miss the decomposition that ends a real window. It assumes that by-products never return, so that an uphill cycle can run, that a dose of Si or B limits itself, and that just one layer of a compound film can react in a cycle, and mixes freely. It also assumes that H and a co-reactant's own species don't crowd the precursor's, though in DFT's layers they do. Many windows rest on that, so a note gives rev-vdW-DF2's value with shared crowding where it differs. Each cycle has its own list of steps, whose choice can change a carbon-bearing precursor's growth hundreds of times, and decide whether there is any. A full layer can jam, since a step's products need their whole size in it, which can give a false lack of growth. Growth can be very sensitive to those sizes: making one residue 7% smaller cut one cycle's a hundredfold, and giving fragments that differ only in H their own sizes, in place of one, moved some onsets by over 200 K, in several functionals alike. Growth counts as the film's where it's near its composition, the precursor doesn't go on depositing with its residues, and no one foreign solid stays favoured, with over one atom a nm² of its foreign elements on the face, through all the doses (in unlimited growth, the precursor's) of the last cycle, or of most of the last ones where they swing. One usually is after some dose, so a real film may be impure. Growth doesn't count as self-limited where a longer dose of the precursor, or of a co-reactant with Al or Zn, was found to raise the deposit steeply, to several layers. All four functionals put every checked deposition from a halide, a carbonyl or RuO4 too far uphill, by about half of its enthalpy's mean size, so a lack of growth, or etching, may be false even where they agree. This model missed our pass mark against published processes (70% of each outcome right, and temperatures within 50 K, better than guessing their median and 75% in order). So did an earlier version, whose cases guided its changes. It ran at its own doses, on flat faces, and is fitted to no case, but wasn't built blind to any. Growth counted, self-limited or not, at any temperature that the paper tried, unless one foreign solid stayed favoured. The figures are rev-vdW-DF2's. Its new cases are too few for a pass. Of 6 processes that grew the metal, it grew it in 3, but all of those are just old cases with one more dose. In 6 that grew an oxide or a nitride, it grew no metal, but nothing else either. For 7 precursors, its temperatures of decomposition were a mean 219 K from the published ones (42% of the absolute temperature; +162 K with its sign), or 120 K (23%; +40 K) if their carbon can become graphite, against 85 K for guessing their median. Many of the published ones are only upper bounds, and one is disputed. On the old cases, which are no test of the changes, it grew the metal in 19 of the 24 that did (RPBE in 4, and rev-vdW-DF2 in 2 if every adsorbate crowds every other), and wrongly in 3 of the 11 that didn't. It was off by 78 K (16%; +58 K) in 18 lowest reported temperatures of growth, against 47 K for guessing, and by 267 K (50%; +255 K) in 8 of decomposition, or 126 K (24%; +37 K) with graphite, against 86 K. Temperatures outside 50 to 650 °C count as those ends, and without graphite 9 of the 15 precursors didn't decompose below 650 °C. Most of the processes that grew the metal burn the ligands of Ru, Rh or Ir, and none confirms the model's growth from a chloride, or of a silicide or an aluminide. The model also missed our pass mark on published processes for Co, Cu, Ni, Pt, W and four nitrides, with no silicide or aluminide among them. They were listed beforehand, but the model was then changed after runs on closely related cycles, and a few weren't calculated. In rev-vdW-DF2 it grew the metal in 13 of 15 that did (7 if every adsorbate crowds every other, and 4 in RPBE), though two of those were only a Cu precursor's own decomposition. The count stayed at 13 until more of nitrogen's steps were added, which made it 14, but that came after these results had been seen, so the gain is no test. It grew the metal in just 2 of 12 more that had been set aside as poorer tests. It grew a conducting nitride in 2 of 10 that did, and only from 450 °C. Of 28 that gave an oxide, another nitride or nothing, it wrongly grew the conductor in 11 (4 with that crowding), and nothing in 14. With O₂ or O₃ as the only co-reactant, all 12 processes of Co, Cu, Ni and W really gave oxides, but it gave the metal in 7. It was off by a mean 122 K (23% of the absolute temperature; +89 K with its sign) in 11 lowest reported temperatures of growth, most of all on the nitrides, against 79 K for guessing their median. In 11 temperatures of decomposition, many only bounds and none on Cu or Ni, it was off by 264 K (51%; +264 K), or 135 K (26%; +84 K) with graphite, against 66 K. Those figures count as 650 °C the 2 that didn't grow below that, and the 7 that didn't decompose (1 with graphite)."], "members": [{"member": "W((CH3)3CN)2(N(CH3)2)2", "note": "Perhaps lower in rev-vdW-DF2, r²SCAN+rVV10, optB88-vdW and RPBE. The precursor's carbon has no sink in the model's main runs, so any that stays shuts the face, and limits the growth by assumption. A lack of deposition by the precursor alone, or a window's upper end, is therefore no sign that it's stable. In the other limit, if its carbon can also become graphite with no barrier, which may be too easy, the precursor alone first goes on depositing at 450 °C in rev-vdW-DF2. Only bare C atoms and chains become graphite, so any other fragments can jam the face, and delay that by over 100 K.", "rev-vdW-DF2": 323.0, "r²SCAN+rVV10": 323.0, "optB88-vdW": 323.0, "RPBE": 323.0}, {"member": "W(C6H6)2", "note": "None up to 923 K in RPBE. Perhaps lower in rev-vdW-DF2, r²SCAN+rVV10 and optB88-vdW. The precursor's carbon has no sink in the model's main runs, so any that stays shuts the face, and limits the growth by assumption. A lack of deposition by the precursor alone, or a window's upper end, is therefore no sign that it's stable. In the other limit, if its carbon can also become graphite with no barrier, which may be too easy, the precursor alone first goes on depositing at 200 °C in rev-vdW-DF2. Only bare C atoms and chains become graphite, so any other fragments can jam the face, and delay that by over 100 K.", "rev-vdW-DF2": 323.0, "r²SCAN+rVV10": 323.0, "optB88-vdW": 323.0}, {"member": "W(CH3)6", "note": "None up to 923 K in RPBE. Perhaps lower in rev-vdW-DF2, r²SCAN+rVV10 and optB88-vdW. The precursor's carbon has no sink in the model's main runs, so any that stays shuts the face, and limits the growth by assumption. A lack of deposition by the precursor alone, or a window's upper end, is therefore no sign that it's stable. In the other limit, if its carbon can also become graphite with no barrier, which may be too easy, the precursor alone first goes on depositing at 100 °C in rev-vdW-DF2. Only bare C atoms and chains become graphite, so any other fragments can jam the face, and delay that by over 100 K.", "rev-vdW-DF2": 323.0, "r²SCAN+rVV10": 323.0, "optB88-vdW": 323.0}, {"member": "W(CO)6", "note": "None up to 923 K in RPBE. Perhaps lower in r²SCAN+rVV10 and optB88-vdW. The precursor's carbon has no sink in the model's main runs, so any that stays shuts the face, and limits the growth by assumption. A lack of deposition by the precursor alone, or a window's upper end, is therefore no sign that it's stable. In the other limit, if its carbon can also become graphite with no barrier, which may be too easy, the precursor alone still stops up to 650 °C in rev-vdW-DF2. Other residues, or fragments that don't reach bare C, can still shut the face, so that is no sign of stability either.", "rev-vdW-DF2": 548.0, "r²SCAN+rVV10": 323.0, "optB88-vdW": 323.0}, {"member": "WH2Cp2", "note": "Perhaps lower in rev-vdW-DF2, r²SCAN+rVV10, optB88-vdW and RPBE. As the precursor lands, a ligand already lets go of much of its hold on the metal, so its binding includes that, and its first barriers aren't those of the whole molecule. Whether a search finds such a form is partly chance, and can make similar precursors' binding differ by over 2 eV. The precursor's carbon has no sink in the model's main runs, so any that stays shuts the face, and limits the growth by assumption. A lack of deposition by the precursor alone, or a window's upper end, is therefore no sign that it's stable. In the other limit, if its carbon can also become graphite with no barrier, which may be too easy, the precursor alone first goes on depositing at 150 °C in rev-vdW-DF2. Only bare C atoms and chains become graphite, so any other fragments can jam the face, and delay that by over 100 K.", "rev-vdW-DF2": 323.0, "r²SCAN+rVV10": 323.0, "optB88-vdW": 323.0, "RPBE": 323.0}], "agreement": {"margin": 25.0, "all methods but RPBE": {"on_each_member's_sign": {"agree": 5, "disagree": 0}, "on_each_pair's_order": {"agree": 0, "disagree": 0, "too_close_to_tell": 10}}, "all methods": {"on_each_member's_sign": {"agree": 5, "disagree": 0}, "on_each_pair's_order": {"agree": 0, "disagree": 0, "too_close_to_tell": 10}}, "r²SCAN+rVV10 against rev-vdW-DF2": {"on_each_member's_sign": {"agree": 5, "disagree": 0}, "on_each_pair's_order": {"agree": 0, "disagree": 0, "too_close_to_tell": 10}, "mean_difference": -45.0, "mean_absolute_difference_as_percent_of_the_mean_size": 12.2, "mean_absolute_difference_in_changes_between_members_as_percent_of_their_mean_size": 100.0}, "optB88-vdW against rev-vdW-DF2": {"on_each_member's_sign": {"agree": 5, "disagree": 0}, "on_each_pair's_order": {"agree": 0, "disagree": 0, "too_close_to_tell": 10}, "mean_difference": -45.0, "mean_absolute_difference_as_percent_of_the_mean_size": 12.2, "mean_absolute_difference_in_changes_between_members_as_percent_of_their_mean_size": 100.0}, "RPBE against rev-vdW-DF2": {"on_each_member's_sign": {"agree": 2, "disagree": 0}, "on_each_pair's_order": {"agree": 0, "disagree": 0, "too_close_to_tell": 1}, "mean_difference": 0.0, "mean_absolute_difference_as_percent_of_the_mean_size": 0.0, "mean_absolute_difference_in_changes_between_members_as_percent_of_their_mean_size": null}}}, {"quantity": "the lowest temperature at which the precursor by itself goes on depositing if its carbon can also become graphite with no barrier, in K", "methods_and_checks": ["Our own mean-field simulations of thermal ALD on one face of the film, every 25 °C from 50 to 650 °C, with rate constants from plane-wave DFT: rev-vdW-DF2's structures and vibrations, and each functional's single points. Doses are 10 Pa of the precursor for 2 s and 100 Pa of each co-reactant for 10 s. optB88-vdW is close kin to rev-vdW-DF2, and RPBE has no dispersion, which can give a molecule a false barrier to landing. The model has only the film's own surface and buries free carbon only where a quantity says so, so it can miss the decomposition that ends a real window. It assumes that by-products never return, so that an uphill cycle can run, that a dose of Si or B limits itself, and that just one layer of a compound film can react in a cycle, and mixes freely. It also assumes that H and a co-reactant's own species don't crowd the precursor's, though in DFT's layers they do. Many windows rest on that, so a note gives rev-vdW-DF2's value with shared crowding where it differs. Each cycle has its own list of steps, whose choice can change a carbon-bearing precursor's growth hundreds of times, and decide whether there is any. A full layer can jam, since a step's products need their whole size in it, which can give a false lack of growth. Growth can be very sensitive to those sizes: making one residue 7% smaller cut one cycle's a hundredfold, and giving fragments that differ only in H their own sizes, in place of one, moved some onsets by over 200 K, in several functionals alike. Growth counts as the film's where it's near its composition, the precursor doesn't go on depositing with its residues, and no one foreign solid stays favoured, with over one atom a nm² of its foreign elements on the face, through all the doses (in unlimited growth, the precursor's) of the last cycle, or of most of the last ones where they swing. One usually is after some dose, so a real film may be impure. Growth doesn't count as self-limited where a longer dose of the precursor, or of a co-reactant with Al or Zn, was found to raise the deposit steeply, to several layers. All four functionals put every checked deposition from a halide, a carbonyl or RuO4 too far uphill, by about half of its enthalpy's mean size, so a lack of growth, or etching, may be false even where they agree. This model missed our pass mark against published processes (70% of each outcome right, and temperatures within 50 K, better than guessing their median and 75% in order). So did an earlier version, whose cases guided its changes. It ran at its own doses, on flat faces, and is fitted to no case, but wasn't built blind to any. Growth counted, self-limited or not, at any temperature that the paper tried, unless one foreign solid stayed favoured. The figures are rev-vdW-DF2's. Its new cases are too few for a pass. Of 6 processes that grew the metal, it grew it in 3, but all of those are just old cases with one more dose. In 6 that grew an oxide or a nitride, it grew no metal, but nothing else either. For 7 precursors, its temperatures of decomposition were a mean 219 K from the published ones (42% of the absolute temperature; +162 K with its sign), or 120 K (23%; +40 K) if their carbon can become graphite, against 85 K for guessing their median. Many of the published ones are only upper bounds, and one is disputed. On the old cases, which are no test of the changes, it grew the metal in 19 of the 24 that did (RPBE in 4, and rev-vdW-DF2 in 2 if every adsorbate crowds every other), and wrongly in 3 of the 11 that didn't. It was off by 78 K (16%; +58 K) in 18 lowest reported temperatures of growth, against 47 K for guessing, and by 267 K (50%; +255 K) in 8 of decomposition, or 126 K (24%; +37 K) with graphite, against 86 K. Temperatures outside 50 to 650 °C count as those ends, and without graphite 9 of the 15 precursors didn't decompose below 650 °C. Most of the processes that grew the metal burn the ligands of Ru, Rh or Ir, and none confirms the model's growth from a chloride, or of a silicide or an aluminide. The model also missed our pass mark on published processes for Co, Cu, Ni, Pt, W and four nitrides, with no silicide or aluminide among them. They were listed beforehand, but the model was then changed after runs on closely related cycles, and a few weren't calculated. In rev-vdW-DF2 it grew the metal in 13 of 15 that did (7 if every adsorbate crowds every other, and 4 in RPBE), though two of those were only a Cu precursor's own decomposition. The count stayed at 13 until more of nitrogen's steps were added, which made it 14, but that came after these results had been seen, so the gain is no test. It grew the metal in just 2 of 12 more that had been set aside as poorer tests. It grew a conducting nitride in 2 of 10 that did, and only from 450 °C. Of 28 that gave an oxide, another nitride or nothing, it wrongly grew the conductor in 11 (4 with that crowding), and nothing in 14. With O₂ or O₃ as the only co-reactant, all 12 processes of Co, Cu, Ni and W really gave oxides, but it gave the metal in 7. It was off by a mean 122 K (23% of the absolute temperature; +89 K with its sign) in 11 lowest reported temperatures of growth, most of all on the nitrides, against 79 K for guessing their median. In 11 temperatures of decomposition, many only bounds and none on Cu or Ni, it was off by 264 K (51%; +264 K), or 135 K (26%; +84 K) with graphite, against 66 K. Those figures count as 650 °C the 2 that didn't grow below that, and the 7 that didn't decompose (1 with graphite)."], "members": [{"member": "W((CH3)3CN)2(N(CH3)2)2", "note": "No temperature can be given in RPBE. The precursor's carbon has no sink in the model's main runs, so any that stays shuts the face, and limits the growth by assumption. A lack of deposition by the precursor alone, or a window's upper end, is therefore no sign that it's stable. In the other limit, if its carbon can also become graphite with no barrier, which may be too easy, the precursor alone first goes on depositing at 450 °C in rev-vdW-DF2. Only bare C atoms and chains become graphite, so any other fragments can jam the face, and delay that by over 100 K.", "rev-vdW-DF2": 723.0, "r²SCAN+rVV10": 798.0, "optB88-vdW": 723.0}, {"member": "W(C6H6)2", "note": "No temperature can be given in RPBE. The precursor's carbon has no sink in the model's main runs, so any that stays shuts the face, and limits the growth by assumption. A lack of deposition by the precursor alone, or a window's upper end, is therefore no sign that it's stable. In the other limit, if its carbon can also become graphite with no barrier, which may be too easy, the precursor alone first goes on depositing at 200 °C in rev-vdW-DF2. Only bare C atoms and chains become graphite, so any other fragments can jam the face, and delay that by over 100 K.", "rev-vdW-DF2": 473.0, "r²SCAN+rVV10": 498.0, "optB88-vdW": 423.0}, {"member": "W(CH3)6", "note": "No temperature can be given in RPBE. With shared crowding, 423 K. The precursor's carbon has no sink in the model's main runs, so any that stays shuts the face, and limits the growth by assumption. A lack of deposition by the precursor alone, or a window's upper end, is therefore no sign that it's stable. In the other limit, if its carbon can also become graphite with no barrier, which may be too easy, the precursor alone first goes on depositing at 100 °C in rev-vdW-DF2. Only bare C atoms and chains become graphite, so any other fragments can jam the face, and delay that by over 100 K.", "rev-vdW-DF2": 373.0, "r²SCAN+rVV10": 398.0, "optB88-vdW": 373.0}, {"member": "W(CO)6", "note": "No temperature can be given in rev-vdW-DF2, r²SCAN+rVV10, optB88-vdW and RPBE. The precursor's carbon has no sink in the model's main runs, so any that stays shuts the face, and limits the growth by assumption. A lack of deposition by the precursor alone, or a window's upper end, is therefore no sign that it's stable. In the other limit, if its carbon can also become graphite with no barrier, which may be too easy, the precursor alone still stops up to 650 °C in rev-vdW-DF2. Other residues, or fragments that don't reach bare C, can still shut the face, so that is no sign of stability either."}, {"member": "WH2Cp2", "note": "With shared crowding, 448 K. As the precursor lands, a ligand already lets go of much of its hold on the metal, so its binding includes that, and its first barriers aren't those of the whole molecule. Whether a search finds such a form is partly chance, and can make similar precursors' binding differ by over 2 eV. The precursor's carbon has no sink in the model's main runs, so any that stays shuts the face, and limits the growth by assumption. A lack of deposition by the precursor alone, or a window's upper end, is therefore no sign that it's stable. In the other limit, if its carbon can also become graphite with no barrier, which may be too easy, the precursor alone first goes on depositing at 150 °C in rev-vdW-DF2. Only bare C atoms and chains become graphite, so any other fragments can jam the face, and delay that by over 100 K.", "rev-vdW-DF2": 423.0, "r²SCAN+rVV10": 448.0, "optB88-vdW": 423.0, "RPBE": 373.0}], "agreement": {"margin": 25.0, "all methods but RPBE": {"on_each_member's_sign": {"agree": 4, "disagree": 0}, "on_each_pair's_order": {"agree": 5, "disagree": 0, "too_close_to_tell": 1}}, "all methods": {"on_each_member's_sign": {"agree": 4, "disagree": 0}, "on_each_pair's_order": {"agree": 5, "disagree": 0, "too_close_to_tell": 1}}, "r²SCAN+rVV10 against rev-vdW-DF2": {"on_each_member's_sign": {"agree": 4, "disagree": 0}, "on_each_pair's_order": {"agree": 6, "disagree": 0}, "mean_difference": 37.5, "mean_absolute_difference_as_percent_of_the_mean_size": 7.5, "mean_absolute_difference_in_changes_between_members_as_percent_of_their_mean_size": 13.6}, "optB88-vdW against rev-vdW-DF2": {"on_each_member's_sign": {"agree": 4, "disagree": 0}, "on_each_pair's_order": {"agree": 5, "disagree": 0, "too_close_to_tell": 1}, "mean_difference": -12.5, "mean_absolute_difference_as_percent_of_the_mean_size": 2.5, "mean_absolute_difference_in_changes_between_members_as_percent_of_their_mean_size": 13.6}}}, {"quantity": "the width of the film's window of self-limited growth up to 400 °C, in K (25 for each temperature in it)", "methods_and_checks": ["Our own mean-field simulations of thermal ALD on one face of the film, every 25 °C from 50 to 650 °C, with rate constants from plane-wave DFT: rev-vdW-DF2's structures and vibrations, and each functional's single points. Doses are 10 Pa of the precursor for 2 s and 100 Pa of each co-reactant for 10 s. optB88-vdW is close kin to rev-vdW-DF2, and RPBE has no dispersion, which can give a molecule a false barrier to landing. The model has only the film's own surface and buries free carbon only where a quantity says so, so it can miss the decomposition that ends a real window. It assumes that by-products never return, so that an uphill cycle can run, that a dose of Si or B limits itself, and that just one layer of a compound film can react in a cycle, and mixes freely. It also assumes that H and a co-reactant's own species don't crowd the precursor's, though in DFT's layers they do. Many windows rest on that, so a note gives rev-vdW-DF2's value with shared crowding where it differs. Each cycle has its own list of steps, whose choice can change a carbon-bearing precursor's growth hundreds of times, and decide whether there is any. A full layer can jam, since a step's products need their whole size in it, which can give a false lack of growth. Growth can be very sensitive to those sizes: making one residue 7% smaller cut one cycle's a hundredfold, and giving fragments that differ only in H their own sizes, in place of one, moved some onsets by over 200 K, in several functionals alike. Growth counts as the film's where it's near its composition, the precursor doesn't go on depositing with its residues, and no one foreign solid stays favoured, with over one atom a nm² of its foreign elements on the face, through all the doses (in unlimited growth, the precursor's) of the last cycle, or of most of the last ones where they swing. One usually is after some dose, so a real film may be impure. Growth doesn't count as self-limited where a longer dose of the precursor, or of a co-reactant with Al or Zn, was found to raise the deposit steeply, to several layers. All four functionals put every checked deposition from a halide, a carbonyl or RuO4 too far uphill, by about half of its enthalpy's mean size, so a lack of growth, or etching, may be false even where they agree. This model missed our pass mark against published processes (70% of each outcome right, and temperatures within 50 K, better than guessing their median and 75% in order). So did an earlier version, whose cases guided its changes. It ran at its own doses, on flat faces, and is fitted to no case, but wasn't built blind to any. Growth counted, self-limited or not, at any temperature that the paper tried, unless one foreign solid stayed favoured. The figures are rev-vdW-DF2's. Its new cases are too few for a pass. Of 6 processes that grew the metal, it grew it in 3, but all of those are just old cases with one more dose. In 6 that grew an oxide or a nitride, it grew no metal, but nothing else either. For 7 precursors, its temperatures of decomposition were a mean 219 K from the published ones (42% of the absolute temperature; +162 K with its sign), or 120 K (23%; +40 K) if their carbon can become graphite, against 85 K for guessing their median. Many of the published ones are only upper bounds, and one is disputed. On the old cases, which are no test of the changes, it grew the metal in 19 of the 24 that did (RPBE in 4, and rev-vdW-DF2 in 2 if every adsorbate crowds every other), and wrongly in 3 of the 11 that didn't. It was off by 78 K (16%; +58 K) in 18 lowest reported temperatures of growth, against 47 K for guessing, and by 267 K (50%; +255 K) in 8 of decomposition, or 126 K (24%; +37 K) with graphite, against 86 K. Temperatures outside 50 to 650 °C count as those ends, and without graphite 9 of the 15 precursors didn't decompose below 650 °C. Most of the processes that grew the metal burn the ligands of Ru, Rh or Ir, and none confirms the model's growth from a chloride, or of a silicide or an aluminide. The model also missed our pass mark on published processes for Co, Cu, Ni, Pt, W and four nitrides, with no silicide or aluminide among them. They were listed beforehand, but the model was then changed after runs on closely related cycles, and a few weren't calculated. In rev-vdW-DF2 it grew the metal in 13 of 15 that did (7 if every adsorbate crowds every other, and 4 in RPBE), though two of those were only a Cu precursor's own decomposition. The count stayed at 13 until more of nitrogen's steps were added, which made it 14, but that came after these results had been seen, so the gain is no test. It grew the metal in just 2 of 12 more that had been set aside as poorer tests. It grew a conducting nitride in 2 of 10 that did, and only from 450 °C. Of 28 that gave an oxide, another nitride or nothing, it wrongly grew the conductor in 11 (4 with that crowding), and nothing in 14. With O₂ or O₃ as the only co-reactant, all 12 processes of Co, Cu, Ni and W really gave oxides, but it gave the metal in 7. It was off by a mean 122 K (23% of the absolute temperature; +89 K with its sign) in 11 lowest reported temperatures of growth, most of all on the nitrides, against 79 K for guessing their median. In 11 temperatures of decomposition, many only bounds and none on Cu or Ni, it was off by 264 K (51%; +264 K), or 135 K (26%; +84 K) with graphite, against 66 K. Those figures count as 650 °C the 2 that didn't grow below that, and the 7 that didn't decompose (1 with graphite)."], "members": [{"member": "W((CH3)3CN)2(N(CH3)2)2", "note": "The precursor's carbon has no sink in the model's main runs, so any that stays shuts the face, and limits the growth by assumption. A lack of deposition by the precursor alone, or a window's upper end, is therefore no sign that it's stable. In the other limit, if its carbon can also become graphite with no barrier, which may be too easy, the precursor alone first goes on depositing at 450 °C in rev-vdW-DF2. Only bare C atoms and chains become graphite, so any other fragments can jam the face, and delay that by over 100 K.", "rev-vdW-DF2": 0.0, "r²SCAN+rVV10": 0.0, "optB88-vdW": 0.0, "RPBE": 0.0}, {"member": "W(C6H6)2", "note": "The precursor's carbon has no sink in the model's main runs, so any that stays shuts the face, and limits the growth by assumption. A lack of deposition by the precursor alone, or a window's upper end, is therefore no sign that it's stable. In the other limit, if its carbon can also become graphite with no barrier, which may be too easy, the precursor alone first goes on depositing at 200 °C in rev-vdW-DF2. Only bare C atoms and chains become graphite, so any other fragments can jam the face, and delay that by over 100 K. ", "rev-vdW-DF2": 0.0, "r²SCAN+rVV10": 0.0, "optB88-vdW": 0.0, "RPBE": 0.0}, {"member": "W(CH3)6", "note": "The precursor's carbon has no sink in the model's main runs, so any that stays shuts the face, and limits the growth by assumption. A lack of deposition by the precursor alone, or a window's upper end, is therefore no sign that it's stable. In the other limit, if its carbon can also become graphite with no barrier, which may be too easy, the precursor alone first goes on depositing at 100 °C in rev-vdW-DF2. Only bare C atoms and chains become graphite, so any other fragments can jam the face, and delay that by over 100 K.", "rev-vdW-DF2": 0.0, "r²SCAN+rVV10": 0.0, "optB88-vdW": 0.0, "RPBE": 0.0}, {"member": "W(CO)6", "note": "The precursor's carbon has no sink in the model's main runs, so any that stays shuts the face, and limits the growth by assumption. A lack of deposition by the precursor alone, or a window's upper end, is therefore no sign that it's stable. In the other limit, if its carbon can also become graphite with no barrier, which may be too easy, the precursor alone still stops up to 650 °C in rev-vdW-DF2. Other residues, or fragments that don't reach bare C, can still shut the face, so that is no sign of stability either.", "rev-vdW-DF2": 0.0, "r²SCAN+rVV10": 0.0, "optB88-vdW": 0.0, "RPBE": 0.0}, {"member": "WBr5", "note": "With shared crowding, 0 K. Its outcome depends on steps whose tops weren't found. WBr4 (which is assumed to be as volatile as WCl4) leaves as fast as its vapour pressure in the model allows at 150 °C in rev-vdW-DF2; 200 °C in optB88-vdW. That rate is an upper bound, and the pressure can be several powers of ten off, so any etching, onset or end of growth there is unsure. Growth counts as self-limited at 525 °C in rev-vdW-DF2; 575 to 600 °C in r²SCAN+rVV10, though it's unlimited at a lower temperature. Only thresholds tell the two apart, so it may still rise in step with the dose. Up to 400 °C the film is etched as WBr4 (which is assumed to be as volatile as WCl4) in only some functionals (375 to 400 °C in RPBE), so that may be their error.", "rev-vdW-DF2": 25.0, "r²SCAN+rVV10": 0.0, "optB88-vdW": 0.0, "RPBE": 0.0}, {"member": "WCl5", "note": "With shared crowding, 25 K. At 400 °C rev-vdW-DF2 favours solid WCl3 after WCl5, by 0.07 eV an atom. The model keeps such atoms on top, for another dose to remove, so a real film may be less pure, or that solid. Its outcome depends on steps whose tops weren't found. WCl4 leaves as fast as its vapour pressure in the model allows at 125 °C in rev-vdW-DF2; 75 °C in r²SCAN+rVV10; 150 °C in optB88-vdW. That rate is an upper bound, and the pressure can be several powers of ten off, so any etching, onset or end of growth there is unsure.", "rev-vdW-DF2": 50.0, "r²SCAN+rVV10": 0.0, "optB88-vdW": 50.0, "RPBE": 75.0}, {"member": "WCl6", "note": "With shared crowding, 25 K. At 400 °C rev-vdW-DF2 favours solid WCl3 after WCl6, by 0.11 eV an atom. The model keeps such atoms on top, for another dose to remove, so a real film may be less pure, or that solid. Its outcome depends on steps whose tops weren't found. WCl5 leaves as fast as its vapour pressure in the model allows at 50 °C in optB88-vdW. That rate is an upper bound, and the pressure can be several powers of ten off, so any etching, onset or end of growth there is unsure.", "rev-vdW-DF2": 50.0, "r²SCAN+rVV10": 0.0, "optB88-vdW": 50.0, "RPBE": 125.0}, {"member": "WF6", "rev-vdW-DF2": 200.0, "r²SCAN+rVV10": 150.0, "optB88-vdW": 175.0, "RPBE": 225.0}, {"member": "WH2Cp2", "note": "As the precursor lands, a ligand already lets go of much of its hold on the metal, so its binding includes that, and its first barriers aren't those of the whole molecule. Whether a search finds such a form is partly chance, and can make similar precursors' binding differ by over 2 eV. The precursor's carbon has no sink in the model's main runs, so any that stays shuts the face, and limits the growth by assumption. A lack of deposition by the precursor alone, or a window's upper end, is therefore no sign that it's stable. In the other limit, if its carbon can also become graphite with no barrier, which may be too easy, the precursor alone first goes on depositing at 150 °C in rev-vdW-DF2. Only bare C atoms and chains become graphite, so any other fragments can jam the face, and delay that by over 100 K.", "rev-vdW-DF2": 0.0, "r²SCAN+rVV10": 0.0, "optB88-vdW": 0.0, "RPBE": 0.0}, {"member": "WO2Cl2", "note": "In rev-vdW-DF2 WO2Cl2's dose is over 10,000 times its vapour pressure at 50 °C, so it would probably just condense there. The model doesn't let it, so any growth there may be false. Near or below the simulated amounts of O*, DFT's layers rebuild the face or react, so their saturation is unsure, and a real face may go on reacting.", "rev-vdW-DF2": 0.0, "r²SCAN+rVV10": 0.0, "optB88-vdW": 0.0, "RPBE": 0.0}, {"member": "WOCl4", "note": "With shared crowding, 50 K. At 375 °C rev-vdW-DF2 favours solid WCl3 after WOCl4, by 0.08 eV an atom. The model keeps such atoms on top, for another dose to remove, so a real film may be less pure, or that solid. Its outcome depends on steps whose tops weren't found. WCl4 leaves as fast as its vapour pressure in the model allows at 75 °C in r²SCAN+rVV10. That rate is an upper bound, and the pressure can be several powers of ten off, so any etching, onset or end of growth there is unsure.", "rev-vdW-DF2": 75.0, "r²SCAN+rVV10": 0.0, "optB88-vdW": 50.0, "RPBE": 50.0}, {"member": "WOF4", "note": "WO2F2 leaves as fast as its vapour pressure in the model allows at 200 to 250 °C in r²SCAN+rVV10; 175 to 200 °C in optB88-vdW. That rate is an upper bound, and the pressure can be several powers of ten off, so any etching, onset or end of growth there is unsure. Up to 400 °C the film is etched as WO2F2 in only some functionals (400 °C in RPBE), so that may be their error. Near or below the simulated amounts of O*, DFT's layers rebuild the face or react, so their saturation is unsure, and a real face may go on reacting.", "rev-vdW-DF2": 0.0, "r²SCAN+rVV10": 0.0, "optB88-vdW": 0.0, "RPBE": 0.0}], "agreement": {"margin": 25.0, "all methods but RPBE": {"on_each_member's_sign": {"agree": 1, "disagree": 0, "too_close_to_tell": 11}, "on_each_pair's_order": {"agree": 11, "disagree": 0, "too_close_to_tell": 55}}, "all methods": {"on_each_member's_sign": {"agree": 1, "disagree": 0, "too_close_to_tell": 11}, "on_each_pair's_order": {"agree": 11, "disagree": 0, "too_close_to_tell": 55}}, "r²SCAN+rVV10 against rev-vdW-DF2": {"on_each_member's_sign": {"agree": 1, "disagree": 0, "too_close_to_tell": 11}, "on_each_pair's_order": {"agree": 11, "disagree": 0, "too_close_to_tell": 55}, "mean_difference": -20.8, "mean_absolute_difference_as_percent_of_the_mean_size": 62.5, "mean_absolute_difference_in_changes_between_members_as_percent_of_their_mean_size": 54.9}, "optB88-vdW against rev-vdW-DF2": {"on_each_member's_sign": {"agree": 4, "disagree": 0, "too_close_to_tell": 8}, "on_each_pair's_order": {"agree": 33, "disagree": 0, "too_close_to_tell": 33}, "mean_difference": -6.25, "mean_absolute_difference_as_percent_of_the_mean_size": 18.8, "mean_absolute_difference_in_changes_between_members_as_percent_of_their_mean_size": 19.0}, "RPBE against rev-vdW-DF2": {"on_each_member's_sign": {"agree": 4, "disagree": 0, "too_close_to_tell": 8}, "on_each_pair's_order": {"agree": 33, "disagree": 0, "too_close_to_tell": 33}, "mean_difference": 6.25, "mean_absolute_difference_as_percent_of_the_mean_size": 43.8, "mean_absolute_difference_in_changes_between_members_as_percent_of_their_mean_size": 48.6}}}]}